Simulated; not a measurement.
{"property": "segregation of a dopant, solute or vacancy to a planar fault", "host": "SiC", "host_structure": "6H", "fault": "single Shockley stacking fault (4,2) on (0 0 0 1)", "guest": "interstitial Na, at a charge of +1", "series": ["Interstitials at the single Shockley stacking fault (4,2) on (0 0 0 1) in 6H-SiC"], "definition": "A segregation energy is that of the cell with the guest at a site, less that with it at the reference, 15.1 Å from the fault's middle. A negative one means that the fault binds the guest. The fault's numbers are Zhdanov's, counted towards the Si face. The cell has a uniform background of opposite charge, and no free carriers. The record is for this charge alone, which needn't be the stable one. The fault is polar: in r²SCAN an electron's potential energy steps by +0 eV across it, as the height rises towards the cation face. So a positive guest lies 0.000 eV higher anywhere below the fault, until free carriers screen the step. Its energies are shifted to count from the crystal on the other side, with the repeated cell's own field taken out. Every method takes r²SCAN's step, so they agree more than they otherwise would.", "method": "r²SCAN, with plane waves and PAW, in a fixed periodic cell of 288 sites, in which the faults lie 30 Å apart and the guest 10.7 Å from its images. The learned potential PET-MAD, which knows no charge, relaxed 37 starts, in the empty spheres and bonds near the fault and far from it. r²SCAN relaxed every atom from 28 starts, among them the potential's lowest forms, shaken and without symmetry. The plane waves faded out smoothly about a cutoff of 390 eV, with Gaussian smearing of 0.01 eV, and energies are taken to zero width. The k-mesh was 2×2×1, shifted off Γ. The DFT code's search for lower electronic states ran on each final structure, and included magnetic ones. HSE06 and PBEsol repeated the main sites as single points on r²SCAN's structures, at 390 and 390 eV. The structures were scaled by 1.000 for PBEsol, which brings the pure host to that functional's own volume. There is no spin–orbit coupling, and no vibration or temperature. Neighbours are listed out to 2.30 Å, or to 1.22 times the nearest one's distance if that is more.", "known_errors": "No segregation energy has been checked against a measurement. Wider or longer cells moved ten guests' energies by 0.003 eV (3%) on average, and at most by 0.019. A search with about three times the starts, and harder shakes, changed one of 32 cases drawn at random by over 0.01 eV: an interstitial H, by 0.08. None of those guests had a lone pair.", "segregation_energy_on_the_lowest_site_found_near_the_fault's_middle_eV": {"r2SCAN": 0.044, "HSE06": 0.046, "PBEsol": 0.043}, "agreement": "The methods agree on the sign. They span 0.003, or 7% of their mean size.", "sites": [{"height_ang": 0.3, "segregation_energy_eV": {"r2SCAN": 1.406}, "r2SCAN": {"neighbours_ang": "4 C at 1.986, 3 Si at 2.322, 3 Si at 2.327", "bader_charge_e": 0.73, "gap_on_a_mesh_that_misses_the_band_edges_eV": 2.13}}, {"height_ang": -0.31, "segregation_energy_eV": {"r2SCAN": 1.812}, "r2SCAN": {"neighbours_ang": "4 Si at 2.111, 3 C at 2.209, 3 C at 2.220", "bader_charge_e": 0.74, "gap_on_a_mesh_that_misses_the_band_edges_eV": 2.09}}, {"height_ang": -2.22, "segregation_energy_eV": {"r2SCAN": 1.379, "HSE06": 1.364, "PBEsol": 1.311}, "r2SCAN": {"neighbours_ang": "4 C at 1.987, 3 Si at 2.320, 3 Si at 2.326", "bader_charge_e": 0.73, "gap_on_a_mesh_that_misses_the_band_edges_eV": 2.12}}, {"height_ang": 2.49, "segregation_energy_eV": {"r2SCAN": 0.044, "HSE06": 0.046, "PBEsol": 0.043}, "r2SCAN": {"neighbours_ang": "3 C at 2.087, 3 Si at 2.189, 3 C at 2.369, 3 Si at 2.475", "bader_charge_e": 0.75, "gap_on_a_mesh_that_misses_the_band_edges_eV": 2.21}}, {"height_ang": -2.83, "segregation_energy_eV": {"r2SCAN": 1.79}, "r2SCAN": {"neighbours_ang": "4 Si at 2.111, 3 C at 2.211, 3 C at 2.219", "bader_charge_e": 0.74, "gap_on_a_mesh_that_misses_the_band_edges_eV": 2.1}}, {"height_ang": -4.73, "segregation_energy_eV": {"r2SCAN": 1.352}, "r2SCAN": {"neighbours_ang": "4 C at 1.986, 3 Si at 2.320, 3 Si at 2.325", "bader_charge_e": 0.73, "gap_on_a_mesh_that_misses_the_band_edges_eV": 2.17}}, {"height_ang": 4.73, "segregation_energy_eV": {"r2SCAN": 1.783}, "r2SCAN": {"neighbours_ang": "1 Si at 2.107, 3 Si at 2.112, 3 C at 2.206, 3 C at 2.219", "bader_charge_e": 0.74, "gap_on_a_mesh_that_misses_the_band_edges_eV": 2.35}}, {"height_ang": 12.28, "segregation_energy_eV": {"r2SCAN": 1.769}, "r2SCAN": {"neighbours_ang": "4 Si at 2.111, 3 C at 2.209, 3 C at 2.220", "bader_charge_e": 0.74, "gap_on_a_mesh_that_misses_the_band_edges_eV": 2.3}}, {"height_ang": -12.29, "segregation_energy_eV": {"r2SCAN": 1.352}, "r2SCAN": {"neighbours_ang": "4 C at 1.986, 6 Si at 2.323", "bader_charge_e": 0.73, "gap_on_a_mesh_that_misses_the_band_edges_eV": 2.35}}, {"height_ang": 12.89, "segregation_energy_eV": {"r2SCAN": 1.361}, "r2SCAN": {"neighbours_ang": "4 C at 1.987, 3 Si at 2.321, 3 Si at 2.327", "bader_charge_e": 0.73, "gap_on_a_mesh_that_misses_the_band_edges_eV": 2.35}}, {"height_ang": -12.89, "segregation_energy_eV": {"r2SCAN": 1.761}, "r2SCAN": {"neighbours_ang": "1 Si at 2.105, 3 Si at 2.111, 3 C at 2.209, 3 C at 2.218", "bader_charge_e": 0.74, "gap_on_a_mesh_that_misses_the_band_edges_eV": 2.37}}, {"height_ang": 15.09, "role": "the reference", "stands_at_eV": 0.0, "r2SCAN": {"neighbours_ang": "3 C at 2.087, 3 Si at 2.189, 3 C at 2.369, 3 Si at 2.475", "bader_charge_e": 0.75, "gap_on_a_mesh_that_misses_the_band_edges_eV": 2.4}}], "clean_fault_r2SCAN": {"energy_mJ_per_m2": 2.3, "expansion_along_the_normal_ang": 0.0, "volume_for_each_site_ang3": 10.33}, "perfect_crystal_r2SCAN": {"space_group": "P6_3mc (186)", "unstrained_cell_to_which_the_indices_refer": {"a_ang": 3.079, "b_ang": 3.079, "c_ang": 15.107, "alpha": 90.0, "beta": 90.0, "gamma": 120.0}, "bulk_modulus_at_fixed_shape_and_sites_GPa": 227, "unstrained_gap_eV": 2.4}, "structures_r2SCAN": {"about": "The atoms are those nearest the guest, in Å from it, with z along the fault's normal.", "cell_ang": [[9.236, -5.332, 0.0], [0.0, 10.664, 0.0], [-1.539, -0.889, 30.214]], "at_a_height_of_2.49_ang": ["Na 0.000 0.000 0.000", "C 1.594 -0.920 0.984", "C -1.594 -0.920 0.984", "C 0.000 1.841 0.984", "Si 1.683 -0.972 -1.007", "Si -1.683 -0.972 -1.007", "Si 0.000 1.943 -1.008", "C 0.000 -1.780 -1.563", "C 1.542 0.890 -1.563", "C -1.542 0.890 -1.563", "Si 0.000 -1.844 1.651", "Si 1.597 0.922 1.651", "Si -1.597 0.922 1.651"], "at_the_reference": ["Na 0.000 0.000 0.000", "C -1.594 -0.920 0.984", "C 0.000 1.841 0.984", "C 1.594 -0.920 0.984", "Si -1.683 -0.972 -1.008", "Si 0.000 1.943 -1.008", "Si 1.683 -0.972 -1.008", "C 1.542 0.890 -1.563", "C 0.000 -1.780 -1.563", "C -1.542 0.890 -1.563", "Si 1.597 0.922 1.651", "Si 0.000 -1.844 1.651", "Si -1.597 0.922 1.651"]}, "run_times": ["r²SCAN relaxation of the perfect crystal, in the DFT code (12 atoms): 18 s on 8 vCPUs (AMD EPYC).", "r²SCAN relaxation of a fault, with single points of it and of the perfect crystal, in the DFT code, 2 runs (24 to 36 atoms): 71 to 81 s each on 16 vCPUs (AMD EPYC, Intel Xeon 6975P-C).", "a search of a guest's sites and forms on the learned potential PET-MAD (288 atoms): 344 s on 16 vCPUs (AMD EPYC).", "r²SCAN runs of the wide cell without a guest, in the DFT code, 2 runs (288 atoms): 26 to 174 s each on 16 vCPUs (AMD EPYC 9755).", "r²SCAN relaxation and single point of a guest at one site, in the DFT code, 28 runs (289 atoms): 154 to 718 s each on 16 vCPUs (AMD EPYC, Intel Xeon).", "HSE06 single points on r²SCAN's structures, in the DFT code (289 atoms): 905 s on 32 vCPUs (Intel Xeon).", "PBEsol search for the perfect crystal's volume, in the DFT code (12 atoms): 4 s on 8 vCPUs (AMD EPYC).", "PBEsol single points on r²SCAN's structures, in the DFT code, 3 runs (289 atoms): 90 to 126 s each on 16 vCPUs (AMD EPYC, Intel Xeon 6975P-C)."]}